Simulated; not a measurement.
{"title": "Diffusion of Cd through Mo₂C, as an interstitial", "series": ["Cd in conducting carbides, between the sites", "Guests in Mo₂C, between the sites"], "method": "Plane-wave PAW DFT in our DFT code, in a neutral periodic cell of the ideal crystal, of fixed size, at 0 K, with no zero-point energy or spin–orbit coupling. The learned potential PET-OMat-S 1.0 proposed starting structures, and gives none of the values. r²SCAN relaxed them with quicker settings: a 2×2×2 k-mesh, a smearing of 0.2 eV, coarser grids, larger cores for a host's late metals, and plane waves that fade out around 390 eV. r²SCAN's energies are single points at those structures, on a 6×6×5 mesh (interpolated from a coarser one) with that cutoff at 450 eV and a search for lower electronic and magnetic states, and are extrapolated from a smearing of 0.1 eV to none. PBEsol, RPBE and optB86b-vdW gave single points on the coarse mesh, with spin only where r²SCAN has moments and with those structures stretched to each one's own lattice, and take r²SCAN's correction for the mesh.", "search": "The potential found 16 forms and tried 72 paths between them. r²SCAN then made 21 relaxations, screened the saddles that could matter by single points, and made 5 climbing-image elastic bands, from bent starts. No saddle's vibrations were calculated. The search lets the guest push out a host atom that stays near, but adds no other defect to the ideal crystal. This is diffusion through the perfect lattice, while in a real film grain boundaries are often much faster.", "definitions": "The migration barrier is the highest saddle of the lowest path found on which the guest can travel without end, over the defect's lowest form. The highest saddle over the guest's own element is the solution energy plus the barrier. The guest comes from hexagonal close-packed Cd. The host's formation energy takes its carbon from diamond. A relaxation volume is by how much the defect would swell the crystal at a fixed shape (which the bulk modulus also assumes), and directions are on the conventional cell's three axes.", "known_errors": "Interstitials' barriers in compounds haven't been checked against measurements. In tests, a final mesh 1.6 times as dense moved 9 barriers by 0.01 eV on average (0.4% of their size, and 0.03 eV at most), and 21 vacancies' formation energies by 0.03 eV on average (1.4% of their size, and 0.13 eV at most). Cells of twice the size moved 14 barriers by 0.09 eV on average (3.0% of their size, and 0.39 eV at most), and 12 vacancies' formation energies by 0.07 eV on average (2.3% of their size, and 0.29 eV at most). VASP in our DFT code's place moved 7 barriers by 0.01 eV on average (0.3% of their size, and 0.02 eV at most), and 4 vacancies' formation energies by 0.01 eV on average (0.3% of their size, and 0.02 eV at most). The search can miss a lower path or form. Of 53 routes that a test searched again, twice as hard and with other potentials, 4 ended with a saddle or a resting form over 0.1 eV lower, and 2 with one that much higher, by up to 23% of the barrier. ", "host": {"name": "Mo₂C", "structure": "anti-α-PbO₂ type", "space_group": "Pbcn (60)", "r²SCAN lattice constants, Å": [4.725, 6.052, 5.209], "r²SCAN bulk modulus, GPa": 308, "supercell": "144 sites, at least 12.05 Å from their images", "formation energy, eV per atom": {"r²SCAN": -0.17, "PBEsol": -0.2, "RPBE": -0.18, "optB86b-vdW": -0.19}, "r²SCAN mean Bader charges, e": {"Mo": 0.8, "C": -1.61}, "r²SCAN chemical potentials, in eV from the pure elements'": {"Mo-rich": {"Mo": 0.0, "C": -0.51}, "C-rich": {"Mo": -0.25, "C": 0.0}}}, "values": {"migration barrier, eV": {"r²SCAN": 0.56, "PBEsol": 0.61, "RPBE": 0.54, "optB86b-vdW": 0.56}, "solution energy, eV": {"r²SCAN": 7.62, "PBEsol": 7.56, "RPBE": 7.67, "optB86b-vdW": 7.4}, "highest saddle over the guest's own element, eV": {"r²SCAN": 8.17, "PBEsol": 8.17, "RPBE": 8.22, "optB86b-vdW": 7.95}, "directions": "That barrier is for travel along [0 0 1] or any equivalent.", "migration barrier in all three dimensions, eV": {"r²SCAN": 1.69, "PBEsol": 1.87, "RPBE": 1.7, "optB86b-vdW": 1.78}, "agreement": "r²SCAN, PBEsol, RPBE and optB86b-vdW put the migration barrier from 0.54 to 0.61 eV, a spread of 12% of r²SCAN's value."}, "rates": {"about": "Each is log₁₀ of a rate in s⁻¹, as ν exp(−E/kT) with that functional's energy. ν is 2.3 THz, the frequency in a sine-shaped well of the limiting hop's r²SCAN height, length and mass. That leaves out the entropy and the number of equivalent hops, which can add two or more decades, and an error of 0.1 eV is 0.75 decades at 400 °C.", "one interstitial's passages over the highest saddle": {"100 °C": {"r²SCAN": 4.9, "PBEsol": 4.1, "RPBE": 5.0, "optB86b-vdW": 4.8}, "400 °C": {"r²SCAN": 8.2, "PBEsol": 7.8, "RPBE": 8.3, "optB86b-vdW": 8.2}, "800 °C": {"r²SCAN": 9.8, "PBEsol": 9.5, "RPBE": 9.8, "optB86b-vdW": 9.7}}}, "the lowest form, in r²SCAN": {"form": "The guest lies off the sites, 2.06 Å from the nearest.", "guest's nearest atoms' distances, Å": {"C": [2.41, 2.41, 2.89, 2.97, 2.99], "Mo": [2.47, 2.48, 2.51, 2.51, 2.51, 2.51]}, "guest's Bader charge, e": -0.03, "guest's Bader volume, Å³": 14.0, "guest's moment, μB": 0.0, "relaxation volume, Å³": 20.5, "atoms around the guest (x y z from it, Å)": "C -2.40 0.11 -0.03; C 2.41 0.11 0.00; Mo 1.45 0.00 2.00; Mo -1.44 0.01 -2.02; Mo -1.47 -1.73 1.06; Mo -1.40 1.88 0.88; Mo 1.47 -1.72 -1.08; Mo 1.40 1.87 -0.91; C 0.00 -2.89 -0.01; C -0.02 -1.42 2.61; C 0.03 -1.42 -2.63; C 0.00 3.19 -0.01"}, "the highest saddle, in r²SCAN": {"on a hop in which": "the guest moves 1.71 Å and an atom of Mo moves 1.21 Å", "guest's nearest atoms' distances, Å": {"C": [2.37, 2.59, 2.65, 2.86, 3.02], "Mo": [2.44, 2.46, 2.64, 2.65, 2.79, 2.86, 2.93]}, "guest's Bader charge, e": 0.1, "guest's Bader volume, Å³": 14.3, "guest's moment, μB": 0.0, "relaxation volume, Å³": 19.8, "atoms around the guest (x y z from it, Å)": "C -2.05 0.69 0.99; Mo 1.97 1.06 -0.98; Mo -1.72 -1.69 0.49; C 0.35 -2.34 1.04; Mo -0.95 2.47 0.05; Mo 1.61 -0.83 1.93; C -1.94 -0.77 -1.64; Mo -0.77 0.74 -2.58; C 0.35 2.30 -1.65; Mo 1.58 -2.28 -0.70; Mo -0.85 0.73 2.71; C 2.77 0.72 0.97; Mo -3.16 0.70 -0.74; C 2.78 -0.77 -1.66; Mo 1.61 2.25 1.85"}, "path": {"about": "Energies here are r²SCAN's with the quicker settings, over form A, which is the lowest with the final ones. These hops can be repeated without end, and each round advances the guest by 2.6 Å along [0 0 1] on average.", "forms": {"A": {"energy, eV": 0.0, "form": "The guest lies off the sites, 2.06 Å from the nearest."}, "B": {"energy, eV": 0.46, "form": "The guest lies off the sites, 0.94 Å from the nearest. Empty or shared site: Mo (0.9 Å from the guest). An atom of Mo (2.5 Å from the guest) lies off the sites, 2.32 Å from an atom of C."}}, "hops": [{"from": "A", "to": "B", "in which": "the guest moves 1.71 Å and an atom of Mo moves 1.21 Å", "top, eV": 0.53}, {"from": "B", "to": "A", "in which": "the guest moves 1.55 Å and an atom of Mo moves 1.16 Å", "top, eV": 0.49}]}, "run_times": ["r²SCAN relaxation of the perfect supercell, in our DFT code (144 atoms): 133 s on 16 vCPUs (AMD EPYC).", "r²SCAN single points at the full cutoff, on the fine mesh with a search for lower electronic states, and on the coarse mesh, in our DFT code (144 atoms): 696 s on 32 vCPUs (AMD EPYC).", "single points in PBEsol, RPBE, optB86b-vdW, in our DFT code (144 atoms): 395 s on 8 vCPUs (AMD EPYC).", "relaxations of a reference crystal or molecule in each functional, in our DFT code, 8 runs (1 to 12 atoms): 5 to 66 s each on 8 vCPUs (AMD EPYC, Intel Xeon, Intel Xeon 6975P-C, Intel Xeon Platinum 8488C).", "a search for forms and paths with the learned potential PET-OMat-S 1.0, which only proposes structures (145 atoms): 1,432 s on 8 vCPUs (AMD EPYC).", "a stretch of the search for the lowest path, which is many r²SCAN relaxations and elastic bands, in our DFT code (145 atoms): 335 s on one H100.", "r²SCAN single points at the full cutoff, on the fine mesh with a search for lower electronic states, and on the coarse mesh, in our DFT code, 5 runs (145 atoms): 41 to 52 s each on one H100.", "single points in PBEsol, RPBE, optB86b-vdW, in our DFT code (145 atoms): 36 s on one H100."]}